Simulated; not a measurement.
{"film": "amorphous Ga–Zn oxide (Ga:Zn = 5:1)", "defect": "an oxygen vacancy", "series": "Oxygen vacancies in amorphous Ga–Zn oxide (Ga:Zn = 5:1), from site to site", "method": "Plane-wave PAW DFT in our DFT code, at the one k-point (¼, ¼, ¼) and at the film's own fixed lattice. r²SCAN found the structures, with the middle of a smooth cutoff at 330 eV in the searches and then at 540 eV. HSE06, DD-PBE0 and HISS are single points at those structures, at 510 eV. DD-PBE0 has 1/ε∞ = 0.309 of exact exchange, by the film's calculated ε∞, and HISS is a double range-separated hybrid. An even number of electrons was relaxed without spin, and then tested for a lower magnetic state in r²SCAN, but in the hybrids only at saddles with a narrow gap. \"HSE06, relaxed\" is no single point, but has each structure converged again in HSE06. At each charge DFT relaxed starting structures about the site, and for a full shell that stayed there a learned potential proposed more. The lowest form at the site was taken, which needn't be the lowest in the cell. Where hops were searched, it then settled, step by step, into any lower minimum that it reaches with its electrons kept, either over less than 0.2 eV or, if that minimum is no hop away, by a way no higher than its lowest hop. Values are for the settled form unless they say otherwise. A vacancy lies at that O site of the perfect film which is left over when all O are matched to those by the least movement, so it can move while trapped electrons stay on some of the same metals. An ionised one often settles at another site, and its main level then includes that move. Annealing, which wasn't done, would let an ionised one find lower sites and the glass close up further about it, and so raise its levels. A hop moves an O or H by over 1.5 Å to another site, or changes what an H is bonded to. It keeps any trapped electrons at every minimum and saddle on its way, and in r²SCAN has a barrier back of at least 0.15 eV. Its barrier is r²SCAN's highest saddle over the start, with no zero-point energy or correction for images. Where it has several, those within 0.1 eV of that one were tested too, and some lower ones, as where its prefactor is large. Its rate adds the waiting time over any of them that lengthens the wait by a quarter or more in some method. An untested one may still be the slowest. A rate is along that one way, and counts no time in any minimum but the start. A hop's end may fall further. A single hop may be undone, so these aren't the activation energies of diffusion. Climbing-image nudged elastic bands (NEBs) ran towards the likeliest neighbouring minima. A saddle was sought at each hump, and any that converged was relaxed down both sides, until saddles, or NEBs with no hump, joined the two ends, or a few rounds had run. The lowest hops found are given, with each sort of end in turn. Rates are from harmonic transition-state theory with quantum modes and no thermal expansion, times Skodje and Truhlar's tunnelling factor for a parabolic barrier. A prefactor is one saddle's rate divided by exp(−barrier/kT), so it includes the zero-point energy, which the barrier leaves out. Every method's rate has r²SCAN's prefactor, in which any other mode within 15 cm⁻¹ of zero counts as 15. The modes are the whole cell's, at the lower cutoff. Structures and charges are r²SCAN's. In, Ga and Zn count as bonded to O within 2.65, 2.35 and 2.5 Å, and to H within 2.45, 2.2 and 2.25. A bond to O is broken or made if it passes that by 0.15 Å on both sides. Coordinates are in Å from the O, the vacant site, the H or the middle of two H.", "film's_making": "The film is modelled by 8 cubic, periodic and stoichiometric cells of 174 atoms, with no surface and no hydrogen of their own. A learned potential cooled each from a melt, at 10 K/ps from 1,900 to 700 K, at no pressure. r²SCAN relaxed the cells to zero pressure, though a cube keeps a shear stress of about 1 GPa, and aged them: it put a vacancy (neutral, and +2) or a proton at each O, or a hydride beside each metal atom, relaxed, undid that and relaxed again, and kept any form that was over 0.04 eV lower with no O–O or metal–metal bond. A wider search can still find lower ones. A sputtered or ALD film isn't made so, and its structure may differ.", "known_errors": "At 34 sites r²SCAN's search was repeated with twice the effort and another seed. Of their 50 lowest barriers, 37 stayed within 0.05 eV. The rest moved by a median of 24%, and three several-fold, mostly as the defect began in another form. At the full cutoff and with opposite finite differences, 12 hops' r²SCAN prefactors moved by 0.08 of a decade (root mean square; 20%), but the harmonic approximation itself wasn't tested. Converged again in cells eight times as large, in r²SCAN at the lower cutoff, 61 barriers moved by 0.10 eV (root mean square; 12% of their mean), and most where the defect rearranges the film widely. Nine more had saddles whose filled level lay over r²SCAN's conduction edge or within 0.3 eV of it, and at least four of those ionised. Even with their electrons kept at the defect, the nine fell by 25% on average (17% in HSE06 at those structures), and two by over 75%. At the same structures, 31 r²SCAN barriers differed in VASP by 0.05 eV (root mean square; 6%). Against the RPA at the same structures, 36 barriers of defects with H were on average 12% lower in r²SCAN, and 7 to 8% in HSE06 and DD-PBE0, while HISS's scattered by 12%. For 24 of bare vacancies, the root mean square difference was 5% in HSE06 and DD-PBE0, 10% in r²SCAN and 14% in HISS. ", "lab_check": "We found no measured barrier or rate that is known to be this defect's, so these values are unchecked. Models of films' anneals and transistors' drift that were built on like calculations have missed their tests against measurements.", "cell": {"atoms": "Ga60 Zn12 O102", "side_Å": 12.89, "film's_density_g/cm³": 5.2}, "site": "cell 2, site 161 (Ga3), an O that was chosen at random, apart from its cell's others, but its defect then led to a lower form of the cell, in which it needn't be a typical one", "charges": [{"charge": "+2", "start": {"vacant_O_site_in_the_perfect_film,_which_isn't_the_chosen_one": {"its_metals_(and_how_many_O_each_has)": "Ga at 1.86 Å (4 O), Ga at 1.96 Å (6 O), Zn at 2.03 Å (4 O), Ga at 2.13 Å (5 O)", "Bader_charge_e": -1.33, "electron's_potential_energy_over_the_mean_at_O_eV": 0.27}}, "search": "20 relaxations at neighbouring places, 52 NEBs and 40 saddles", "hops": [{"hop": "the vacancy moves", "saddles_on_the_way": 5, "at_the_highest": "a rearrangement on the way", "film's_change": {"furthest_move": "O by 2.71 Å", "move_over_0.5_Å": "4 O, 2 Ga and 1 Zn", "bonds_broken": "9 Ga–O and 1 Zn–O", "bonds_made": "6 Ga–O and 1 Zn–O"}, "saddle": {"its_unstable_mode_moves_most": "O", "moving_O's_metals": "Ga at 1.78 Å (4 O), Zn at 1.94 Å (5 O), Ga at 2.22 Å (5 O)", "atoms_within_3.5_Å_of_the_moving_O_xyz": "O 0.00 0.00 0.00; Ga 0.89 -1.54 -0.13; Zn -1.13 1.54 -0.35; Ga -1.81 -0.85 0.96; Ga 2.02 1.04 0.85; O -2.10 0.96 1.24; O 0.50 2.35 1.05; O 2.40 -0.83 0.68; O -0.70 -2.51 0.47; O -2.30 0.64 -1.96; O -1.01 -2.00 -2.28; O -3.15 -1.45 -0.17; Ga -2.65 -1.14 -1.93; O 2.85 1.88 -0.63", "imaginary_wavenumber_cm⁻¹": 147}, "end": {"metals_about_the_emptied_site": "Ga3"}, "end_over_the_start_eV": {"r²SCAN": 0.68, "HSE06": 0.67, "DD-PBE0": 0.7, "HISS": 0.69, "HSE06, relaxed": 0.67}, "barrier_eV": {"r²SCAN": 1.36, "HSE06": 1.38, "DD-PBE0": 1.41, "HISS": 1.44, "HSE06, relaxed": 1.38}, "barrier's_range_across_methods": {"eV": 0.08, "percent_of_their_mean": 6}, "zero-point_change_eV": -0.01, "other_saddles_that_slow_it": [{"over_r²SCAN's_highest_eV": {"r²SCAN": -0.04, "HSE06": -0.03, "DD-PBE0": -0.03, "HISS": -0.02}, "imaginary_wavenumber_cm⁻¹": 37, "zero-point_change_eV": -0.01, "prefactor_THz": {"100 °C": 8.0, "250 °C": 8.1, "400 °C": 8.1}}, {"over_r²SCAN's_highest_eV": {"r²SCAN": -0.07, "HSE06": -0.05, "DD-PBE0": -0.03, "HISS": 0.04}, "imaginary_wavenumber_cm⁻¹": 16, "zero-point_change_eV": -0.02, "prefactor_THz": {"100 °C": 7.7, "250 °C": 6.8, "400 °C": 6.5}}], "rates": {"100 °C": {"prefactor_THz": 30.0, "log10_of_the_rate_per_second": {"r²SCAN": -5.3, "HSE06": -5.7, "DD-PBE0": -6.2, "HISS": -7.2, "HSE06, relaxed": -5.8}, "range_in_decades": 1.9}, "250 °C": {"prefactor_THz": 31.0, "log10_of_the_rate_per_second": {"r²SCAN": -0.1, "HSE06": -0.5, "DD-PBE0": -0.8, "HISS": -1.6, "HSE06, relaxed": -0.5}, "range_in_decades": 1.4}, "400 °C": {"prefactor_THz": 32.0, "log10_of_the_rate_per_second": {"r²SCAN": 2.7, "HSE06": 2.4, "DD-PBE0": 2.2, "HISS": 1.6, "HSE06, relaxed": 2.4}, "range_in_decades": 1.1}}, "notes": ["Its rates count the other saddles given too, while the barrier and the prefactor beside them are those of r²SCAN's highest alone. A height over it is from single points at both saddles, as the search left them, with spin tested only at a narrow gap. Relaxed HSE06 takes HSE06's."]}, {"hop": "the vacancy moves", "saddles_on_the_way": 2, "film's_change": {"furthest_move": "O by 2.52 Å", "move_over_0.5_Å": "3 O, 2 Ga and 2 Zn", "bonds_broken": "3 Ga–O and 3 Zn–O", "bonds_made": "3 Ga–O and 2 Zn–O"}, "saddle": {"its_unstable_mode_moves_most": "Ga", "moving_O's_metals": "Ga at 1.93 Å (4 O), Ga at 1.98 Å (5 O), Ga at 2.08 Å (6 O)", "atoms_within_3.5_Å_of_the_moving_O_xyz": "O 0.00 0.00 0.00; Ga -1.34 1.22 0.66; Ga -0.04 -1.11 1.64; Ga 0.09 -1.39 -1.55; O -1.13 0.31 2.29; O 0.70 -2.54 -0.07; O 2.23 -0.86 -1.21; Ga 2.19 0.93 -1.28; O -0.35 0.14 -2.75; O -2.59 0.85 -0.64; O 1.76 -1.35 2.07; Ga -1.86 1.14 -2.34; Ga 2.52 -1.94 0.36; O -1.64 -2.16 -1.73; O -1.19 3.06 0.78; Zn -3.07 -0.96 -1.06", "imaginary_wavenumber_cm⁻¹": 98}, "end": {"metals_about_the_emptied_site": "Ga2Zn"}, "end_over_the_start_eV": {"r²SCAN": 1.06, "HSE06": 1.09, "DD-PBE0": 1.13, "HISS": 1.22, "HSE06, relaxed": 1.1}, "barrier_eV": {"r²SCAN": 1.47, "HSE06": 1.52, "DD-PBE0": 1.59, "HISS": 1.69, "HSE06, relaxed": 1.53}, "barrier's_range_across_methods": {"eV": 0.22, "percent_of_their_mean": 14}, "zero-point_change_eV": -0.04, "rates": {"100 °C": {"prefactor_THz": 12.0, "log10_of_the_rate_per_second": {"r²SCAN": -6.8, "HSE06": -7.5, "DD-PBE0": -8.4, "HISS": -9.8, "HSE06, relaxed": -7.6}, "range_in_decades": 2.9}, "250 °C": {"prefactor_THz": 9.9, "log10_of_the_rate_per_second": {"r²SCAN": -1.2, "HSE06": -1.7, "DD-PBE0": -2.3, "HISS": -3.3, "HSE06, relaxed": -1.7}, "range_in_decades": 2.1}, "400 °C": {"prefactor_THz": 9.2, "log10_of_the_rate_per_second": {"r²SCAN": 1.9, "HSE06": 1.6, "DD-PBE0": 1.0, "HISS": 0.3, "HSE06, relaxed": 1.5}, "range_in_decades": 1.6}}}, {"hop": "the vacancy moves", "saddles_on_the_way": 3, "film's_change": {"furthest_move": "O by 2.20 Å", "move_over_0.5_Å": "3 O, 1 Ga and 2 Zn", "bonds_broken": "1 Ga–O and 4 Zn–O", "bonds_made": "1 Ga–O and 1 Zn–O"}, "saddle": {"its_unstable_mode_moves_most": "O", "moving_O's_metals": "Ga at 1.79 Å (5 O), Zn at 1.90 Å (4 O)", "atoms_within_3.5_Å_of_the_moving_O_xyz": "O 0.00 0.00 0.00; Ga 1.51 0.15 -0.96; Zn -1.71 0.82 -0.10; O 2.12 -1.06 0.79; Ga 1.23 0.15 2.27; O 0.93 1.58 -2.17; O -1.15 2.64 0.09; O -3.01 -0.29 0.68; Ga 1.12 -2.50 1.46; Ga -0.48 2.68 -1.66; O -0.31 -3.14 0.51; Zn -1.29 -0.32 -2.92; O 0.50 1.84 2.60; O -1.79 1.41 -2.31; O 0.53 -1.42 2.88; Ga 0.21 3.08 1.24; Zn -0.87 -2.98 -1.35; O 3.27 0.81 -0.44; O 2.33 -0.91 -2.30", "imaginary_wavenumber_cm⁻¹": 166}, "end": {"metals_about_the_emptied_site": "GaZn3"}, "end_over_the_start_eV": {"r²SCAN": 1.29, "HSE06": 1.33, "DD-PBE0": 1.37, "HISS": 1.4, "HSE06, relaxed": 1.33}, "barrier_eV": {"r²SCAN": 1.73, "HSE06": 1.79, "DD-PBE0": 1.86, "HISS": 1.94, "HSE06, relaxed": 1.79}, "barrier's_range_across_methods": {"eV": 0.21, "percent_of_their_mean": 11}, "zero-point_change_eV": -0.03, "rates": {"100 °C": {"prefactor_THz": 15.0, "log10_of_the_rate_per_second": {"r²SCAN": -10.2, "HSE06": -11.0, "DD-PBE0": -11.9, "HISS": -13.0, "HSE06, relaxed": -11.0}, "range_in_decades": 2.8}, "250 °C": {"prefactor_THz": 13.0, "log10_of_the_rate_per_second": {"r²SCAN": -3.6, "HSE06": -4.1, "DD-PBE0": -4.7, "HISS": -5.5, "HSE06, relaxed": -4.1}, "range_in_decades": 2.0}, "400 °C": {"prefactor_THz": 13.0, "log10_of_the_rate_per_second": {"r²SCAN": 0.1, "HSE06": -0.3, "DD-PBE0": -0.8, "HISS": -1.4, "HSE06, relaxed": -0.3}, "range_in_decades": 1.5}}}]}, {"charge": "0", "start": {"vacant_O_site_in_the_perfect_film": {"its_metals_(and_how_many_O_each_has)": "Ga at 1.84 Å (4 O), Ga at 1.87 Å (5 O), Ga at 2.00 Å (5 O)", "Bader_charge_e": -1.31, "electron's_potential_energy_over_the_mean_at_O_eV": 0.21}, "trapped_electrons": {"of_the_highest_filled_level": "Ga with 3 O has 25% (and gains 0.71 e), Ga with 4 O has 18% (and gains 0.50 e)", "closest_of_those_metals": "Ga–Ga at 2.64 Å, against 3.23 in the perfect film"}}, "search": "14 relaxations at neighbouring places, 18 NEBs and 21 saddles", "ionising": "It can give electrons to the conduction band. In r²SCAN the lowest such way found has its top 1.42 eV over the start. That is only an upper bound, and has no rate, since the band lies well over its true edge at this k-point. That way is lower than any hop that was found at this charge, so in r²SCAN it would probably ionise first.", "hops": [{"hop": "the vacancy moves", "saddles_on_the_way": 2, "film's_change": {"furthest_move": "O by 2.58 Å", "move_over_0.5_Å": "2 O, 1 Zn and 2 Ga", "bonds_broken": "5 Ga–O and 2 Zn–O", "bonds_made": "2 Ga–O and 2 Zn–O"}, "saddle": {"its_unstable_mode_moves_most": "O", "moving_O's_metals": "Ga at 1.92 Å (3 O), Ga at 2.03 Å (6 O), Ga at 2.08 Å (5 O), Ga at 2.10 Å (5 O)", "atoms_within_3.5_Å_of_the_moving_O_xyz": "O 0.00 0.00 0.00; Ga -0.25 1.45 1.22; Ga -1.85 -0.79 -0.25; Ga 0.77 -1.51 -1.21; Ga 0.45 -1.16 1.69; O 1.51 -2.08 0.40; O -0.98 -1.64 -1.79; O -1.09 -2.13 1.11; O -2.53 0.05 1.42; O -2.41 0.89 -1.37; O 1.98 -0.43 -2.22; O 1.34 2.43 1.50; O -1.59 2.62 0.95; Ga 1.51 1.32 -2.74; O 2.07 -0.35 2.71", "imaginary_wavenumber_cm⁻¹": 158}, "end": {"trapped_electrons": {"of_the_highest_filled_level": "Ga with 3 O has 19% (and gains 0.65 e), Ga with 4 O has 19% (and gains 0.58 e)", "closest_of_those_metals": "Ga–Ga at 2.57 Å, against 3.41 in the perfect film"}, "metals_about_the_emptied_site": "Ga4"}, "end_over_the_start_eV": {"r²SCAN": 0.2, "HSE06": 0.18, "DD-PBE0": 0.17, "HISS": 0.1, "HSE06, relaxed": 0.18}, "barrier_eV": {"r²SCAN": 1.94, "HSE06": 2.27, "DD-PBE0": 2.52}, "barrier's_range_across_methods": {"eV": 0.58, "percent_of_their_mean": 26}, "zero-point_change_eV": -0.1, "rates": {"100 °C": {"prefactor_THz": 6300.0, "log10_of_the_rate_per_second": {"DD-PBE0": -18.2}}, "250 °C": {"prefactor_THz": 4700.0, "log10_of_the_rate_per_second": {"DD-PBE0": -8.6}}, "400 °C": {"prefactor_THz": 4100.0, "log10_of_the_rate_per_second": {"DD-PBE0": -3.3}}}, "notes": ["At the saddle, in HISS and relaxed HSE06, the electrons lie in the conduction band, so there is no value.", "At the saddle, in r²SCAN and HSE06, the highest filled level lies over the conduction edge or within 0.3 eV of it, so in a larger cell the band may take its electrons.", "At the saddle, in r²SCAN, HSE06, DD-PBE0, HISS and relaxed HSE06, two electrons are unpaired, though the structure was found without spin.", "At the saddle, the program warns of gap_may_close in HSE06, DD-PBE0, HISS and relaxed HSE06.", "Its prefactor is unusually large, as the modes are much softer at the saddle. The harmonic rate may be too high, or another of its saddles may limit it."]}]}], "note_on_the_runs": "A run of rough relaxations has up to four, with the time of all and the steps of the longest.", "run_times": ["rough r²SCAN relaxations of a search, in our DFT code, 11 runs (173 atoms): 188 to 1,252 s each on 4 vCPUs (AMD EPYC, Intel Xeon).", "rough r²SCAN bands, with their saddles and descents, in our DFT code, 49 runs (173 atoms): 295 to 4,876 s each on 4 vCPUs (AMD EPYC, Intel Xeon).", "rough r²SCAN bands, with their saddles and descents, in our DFT code, 21 runs (173 atoms): 137 to 1,110 s each on 8 vCPUs (AMD EPYC, AMD EPYC 9755, Intel Xeon).", "r²SCAN saddle search and single point, in our DFT code (173 atoms): 314 s on 8 vCPUs (Intel Xeon).", "r²SCAN saddle search and single point, in our DFT code, 4 runs (173 atoms): 15 to 33 s each on one H100.", "single points in HSE06, DD-PBE0, HISS, with the search for lower states, in our DFT code, 8 runs (173 atoms): 37 to 188 s each on one H100.", "HSE06 saddle search and single point, in our DFT code, 4 runs (173 atoms): 28 to 116 s each on one H100.", "r²SCAN relaxation and single point, in our DFT code (173 atoms): 189 s on 8 vCPUs (AMD EPYC).", "HSE06 relaxation and single point, in our DFT code, 4 runs (173 atoms): 20 to 30 s each on one H100.", "the whole cell's rough r²SCAN force constants, by finite differences, in our DFT code, 8 runs (173 atoms): 163 to 211 s each on one H100.", "r²SCAN relaxation and single point, in our DFT code, 3 runs (173 atoms): 14 to 20 s each on one H100.", "single points in r²SCAN, HSE06, DD-PBE0, HISS, with the search for lower states, in our DFT code, 3 runs (173 atoms): 42 to 66 s each on one H100."]}